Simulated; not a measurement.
{"material": "Immm K₂PtS₂(011) on R-3m KLaO₂(10-14)", "family": "junctions of semiconductors and insulators", "design": {"substrate": "KLaO2", "film": "K2PtS2", "fit": 1}, "method": "One abrupt interface between two stoichiometric slabs in vacuum, at 0 K, with the film strained to the substrate. Indices are on the axes of each space group's standard setting. Each crystal was relaxed beforehand in r²SCAN+rVV10 in VASP. The learned potential PET-MAD ranked its faces and endings, and with D3 chose the arrangement, and but for magnetic metals and some other magnets set the film's thinning and inner displacements and each slab's far face, which DFT holds as they are. r²SCAN+rVV10 in our DFT code (PAW, 480 eV, dipole correction) relaxed up to 6 Å on each side of the interface, and the same atoms of each slab alone, for up to three pairs of endings. The values are those of the pair with the highest work of separation less the cost of its two cuts, which is the potential's less what the bare slabs gain in DFT. Band edges are those of the unstrained bulk crystals in HSE06, plus any spin–orbit shift from r²SCAN in VASP, lined up by the atoms' potentials in each slab's middle, and followed to the interface along any field there.", "check_against_measurements": {"summary": "The valence offsets were compared with published measurements on 103 pairs, whatever face was measured, and the conduction offsets on 40, many of them derived from measured gaps. They were 0.91 and 0.93 eV off (root mean square). Half of the valence offsets were within 0.38 eV, but 19 missed by over 1 eV, and the worst by 3.9 eV. Sorted afterwards, those with a face that is said to be made neutral by a partly filled plane, or with a warning of a field, did no better than predicting no change, and those with a gap of over 6 eV were about 1.2 eV off. The work and the dipole are unchecked. About a fifth of the library was added after this comparison: most of its magnets, ordered alloys and semimetals, every crystal of over 24 atoms, and those with Pr, Nd or a noble gas.", "properties": {"valence offset": {"bar": "missed, with a mean error in a change of 0.92 eV, against a bar of 0.35 and 1.76 for predicting no change", "least_change_taken_as_resolved": "0.95 eV"}, "conduction offset": {"bar": "missed, with a mean error in a change of 0.70 eV, against a bar of 0.35 and 1.42 for predicting no change", "least_change_taken_as_resolved": "0.95 eV"}}}, "known_limit": "Our DFT code often warns that a k-mesh, which is shifted off Γ, lacks the crystal's symmetry. For 107 bulk crystals with that warning, the HSE06 gaps were within 0.1 eV of VASP's. Its effect on the slabs is untested.", "warnings": ["Nothing tests how far the two crystals would react in time, or whether this interface could be grown. Other faces, endings or oxygen contents can give very different values."], "substrate": {"formula": "KLaO2", "space_group": "R-3m", "lattice_lengths_A": [3.703, 3.703, 18.497], "face": "(10-14)", "cells_in_the_ending": 1, "outer_planes_before_relaxing": "KLaO, O at 0.4 Å, KLaO at 2.8 Å", "on_the_relaxed_bare_face": "each element's outermost atom lies at a depth of 0.0 Å for K, 0.1 Å for O and 0.1 Å for La", "hse06_gap_eV": 5.13, "r2scan_rvv10_gap_without_spin_orbit_coupling_eV": 4.18, "spin_orbit_coupling_included": true, "bare_ionisation_energy_eV": 4.73, "bare_electron_affinity_eV": -0.4}, "film": {"formula": "K2PtS2", "space_group": "Immm", "lattice_lengths_A": [3.61, 7.057, 9.307], "face": "(011)", "cells_in_the_ending": 1, "outer_planes_before_relaxing": "K, S at 0.5 Å, Pt at 1.7 Å, S at 3.0 Å", "on_the_relaxed_bare_face": "each element's outermost atom lies at a depth of 0.0 Å for K, 0.4 Å for S and 1.6 Å for Pt", "note": "The lattice lengths are the unstrained crystal's, and the bare levels the strained film's.", "hse06_gap_eV": 2.4, "r2scan_rvv10_gap_without_spin_orbit_coupling_eV": 1.49, "spin_orbit_coupling_included": true, "bare_ionisation_energy_eV": 3.58, "bare_electron_affinity_eV": 1.18}, "fit": "4 cells of K₂PtS₂(011) on 3 of KLaO₂(10-14), with [100] along [20-2-1], in 83.4 Å² and 164 atoms; the film is strained by +3.9% and −4.9% in the plane and +0.8% along its normal", "values": {"valence_offset_eV": 1.15, "conduction_offset_eV": -1.57, "work_of_separation_J_per_m2": 0.39, "shortest_distance_across_A": 2.81, "interface_dipole_eV": 0.01, "alignment": "straddling (type I), with the lower conduction edge in K₂PtS₂ and the higher valence edge in K₂PtS₂"}, "standard_errors": {}, "definitions": {"valence_offset_eV": "The film's valence edge less the substrate's.", "conduction_offset_eV": "The film's conduction edge less the substrate's.", "work_of_separation_J_per_m2": "The energy to part the interface into two relaxed slabs, with the film still strained.", "shortest_distance_across_A": "The shortest distance between an atom of the substrate and one of the film.", "interface_dipole_eV": "How far joining raises the film's levels against the substrate's, from where a common vacuum level puts them."}, "search": ["the learned potential PET-MAD, with D3's dispersion, relaxed 32 placings, and has a work of separation of 0.47 J/m² for this one", "KLaO₂ ends, before relaxing and in one cell of its face, in KLaO, O at 0.4 Å, KLaO at 2.8 Å", "K₂PtS₂ ends, before relaxing and in one cell of its face, in K, S at 0.5 Å, Pt at 1.7 Å, S at 3.0 Å"], "other_endings": [], "bonding": "shortest distance across 2.81 Å (K–O, the film's atom first); contacts within 1.17 times their covalent radii and 0.7 Å of both atoms' shortest: K–O 4.8 per nm² at 2.81–3.11 Å, K–K 4.8 per nm² at 3.17–3.75 Å, S–K 3.6 per nm² at 3.26–3.55 Å, S–La 3.6 per nm² at 3.32–3.61 Å, K–La 2.4 per nm² at 3.35–3.45 Å", "structure": {"cell_A": [[0.0, 7.503, 0.0], [-11.11, 0.0, 0.0], [0.0, 0.0, 53.76]], "symbols": "O K La O O K La O O K La O O K La O O K La O O K La O O K La O O K La O O K La O O K La O O K La O O K La O O K La O O K La O O K La O O K La O O K La O O K La O O K La O O K La O O K La O K S Pt S K K S Pt S K K S Pt S K K S Pt S K K S Pt S K K S Pt S K K S Pt S K K S Pt S K K S Pt S K K S Pt S K K S Pt S K K S Pt S K K S Pt S K K S Pt S K K S Pt S K K S Pt S K", "substrate_atoms": 84, "positions_from_the_learned_potential_A": [[-5.56, 6.31, 7.52], [-3.7, 4.12, 7.43], [-3.7, 0.26, 7.59], [-5.56, 1.93, 7.77], [-7.4, 0.55, 9.92], [-5.55, 5.88, 10.19], [-5.56, 2.17, 10.13], [-3.7, 3.74, 10.37], [-5.55, 2.35, 12.6], [-3.7, 0.19, 12.8], [-3.7, 3.94, 12.8], [-5.55, 5.54, 13.0], [-7.41, 4.18, 15.24], [-5.55, 2.02, 15.44], [-5.55, 5.77, 15.44], [-3.7, 7.37, 15.63], [-5.55, 6.01, 17.88], [-3.7, 3.85, 18.07], [-3.7, 0.1, 18.07], [-5.55, 1.69, 18.27], [-7.4, 0.3, 20.48], [-5.52, 5.63, 20.55], [-5.55, 1.9, 20.67], [-3.67, 3.47, 20.92], [-5.58, 2.14, 22.98], [-7.24, 7.49, 23.28], [-7.35, 3.82, 23.19], [-5.54, 5.26, 23.06], [-1.85, 6.31, 7.52], [-11.11, 4.12, 7.43], [-0.0, 0.26, 7.59], [-1.85, 1.93, 7.77], [-3.7, 0.55, 9.92], [-1.85, 5.88, 10.19], [-1.85, 2.17, 10.13], [-0.0, 3.74, 10.37], [-1.85, 2.35, 12.6], [-0.0, 0.19, 12.8], [-0.0, 3.94, 12.8], [-1.85, 5.54, 13.0], [-3.7, 4.18, 15.24], [-1.85, 2.02, 15.44], [-1.85, 5.77, 15.44], [-0.0, 7.37, 15.63], [-1.85, 6.01, 17.88], [-0.0, 3.85, 18.07], [-0.0, 0.1, 18.07], [-1.85, 1.69, 18.27], [-3.71, 0.29, 20.48], [-1.82, 5.63, 20.8], [-1.84, 1.85, 20.81], [-11.11, 3.45, 21.08], [-1.92, 2.04, 23.18], [-3.9, 7.37, 23.35], [-3.78, 3.73, 23.3], [-1.88, 5.1, 23.54], [-9.26, 6.31, 7.52], [-7.4, 4.12, 7.43], [-7.41, 0.26, 7.59], [-9.26, 1.93, 7.77], [-11.11, 0.55, 9.92], [-9.26, 5.88, 10.19], [-9.26, 2.17, 10.13], [-7.41, 3.74, 10.37], [-9.26, 2.35, 12.6], [-7.41, 0.19, 12.8], [-7.41, 3.94, 12.8], [-9.26, 5.54, 13.0], [-11.11, 4.18, 15.24], [-9.26, 2.02, 15.44], [-9.26, 5.77, 15.44], [-7.41, 7.37, 15.63], [-9.26, 6.01, 17.88], [-7.41, 3.85, 18.07], [-7.41, 0.1, 18.07], [-9.26, 1.69, 18.27], [-11.1, 0.27, 20.5], [-9.3, 5.65, 20.74], [-9.27, 1.87, 20.77], [-7.44, 3.5, 20.85], [-9.15, 2.11, 23.15], [-11.02, 7.38, 23.63], [-11.09, 3.69, 23.49], [-9.22, 5.2, 23.49], [-6.31, 0.53, 46.33], [-8.74, 6.16, 45.9], [-9.56, 0.53, 44.66], [-10.43, 6.16, 43.45], [-7.35, 6.16, 42.89], [-10.17, 0.54, 40.79], [-7.1, 0.54, 40.24], [-7.98, 6.17, 39.03], [-8.86, 0.54, 37.82], [-5.79, 0.55, 37.27], [-8.67, 6.16, 35.12], [-5.6, 6.17, 34.57], [-6.48, 0.54, 33.36], [-7.36, 6.17, 32.15], [-9.84, 0.55, 31.6], [-7.06, 0.57, 29.52], [-9.55, 6.25, 29.01], [-4.89, 6.05, 27.58], [-5.64, 0.4, 26.29], [-8.19, 5.99, 26.11], [-0.76, 2.41, 46.33], [-3.18, 0.54, 45.9], [-4.01, 2.41, 44.66], [-4.88, 0.53, 43.45], [-1.8, 0.54, 42.89], [-4.62, 2.41, 40.79], [-1.55, 2.42, 40.24], [-2.42, 0.54, 39.03], [-3.3, 2.42, 37.82], [-0.23, 2.42, 37.27], [-3.12, 0.54, 35.12], [-0.05, 0.54, 34.57], [-0.92, 2.42, 33.36], [-1.8, 0.54, 32.15], [-4.29, 2.42, 31.6], [-1.55, 2.39, 29.52], [-4.06, 0.42, 28.84], [-10.39, 0.63, 27.79], [-0.1, 2.53, 26.54], [-2.46, 0.73, 26.07], [-6.31, 4.28, 46.33], [-8.74, 2.41, 45.9], [-9.56, 4.28, 44.66], [-10.43, 2.41, 43.45], [-7.35, 2.41, 42.89], [-10.17, 4.29, 40.79], [-7.1, 4.29, 40.24], [-7.98, 2.42, 39.03], [-8.86, 4.3, 37.82], [-5.79, 4.3, 37.27], [-8.67, 2.41, 35.12], [-5.6, 2.42, 34.57], [-6.48, 4.29, 33.36], [-7.36, 2.42, 32.15], [-9.84, 4.3, 31.6], [-7.07, 4.33, 29.52], [-9.54, 2.51, 29.01], [-4.88, 2.29, 27.58], [-5.59, 4.13, 26.25], [-8.14, 2.22, 26.19], [-0.76, 6.16, 46.33], [-3.18, 4.29, 45.9], [-4.01, 6.16, 44.66], [-4.88, 4.29, 43.45], [-1.8, 4.29, 42.89], [-4.62, 6.16, 40.79], [-1.55, 6.17, 40.24], [-2.42, 4.29, 39.03], [-3.3, 6.17, 37.82], [-0.23, 6.17, 37.27], [-3.12, 4.29, 35.12], [-0.05, 4.29, 34.57], [-0.92, 6.17, 33.36], [-1.8, 4.3, 32.15], [-4.29, 6.17, 31.6], [-1.55, 6.15, 29.55], [-4.09, 4.17, 28.88], [-10.4, 4.38, 27.79], [-0.13, 6.29, 26.6], [-2.43, 4.51, 26.3]], "relaxed_positions_A": [[-5.56, 6.31, 7.52], [-3.7, 4.12, 7.43], [-3.7, 0.26, 7.59], [-5.56, 1.93, 7.77], [-7.4, 0.55, 9.92], [-5.55, 5.88, 10.19], [-5.56, 2.17, 10.13], [-3.7, 3.74, 10.37], [-5.55, 2.35, 12.6], [-3.7, 0.19, 12.8], [-3.7, 3.94, 12.8], [-5.55, 5.54, 13.0], [-7.41, 4.18, 15.24], [-5.55, 2.02, 15.44], [-5.55, 5.77, 15.44], [-3.7, 7.37, 15.63], [-5.55, 6.01, 17.88], [-3.7, 3.85, 18.07], [-3.7, 0.1, 18.07], [-5.55, 1.69, 18.27], [-7.41, 0.32, 20.51], [-5.53, 5.64, 20.54], [-5.55, 1.91, 20.66], [-3.66, 3.49, 20.93], [-5.59, 2.16, 23.0], [-7.25, 7.51, 23.25], [-7.35, 3.84, 23.17], [-5.55, 5.29, 23.07], [-1.85, 6.31, 7.52], [-11.11, 4.12, 7.43], [-0.0, 0.26, 7.59], [-1.85, 1.93, 7.77], [-3.7, 0.55, 9.92], [-1.85, 5.88, 10.19], [-1.85, 2.17, 10.13], [-0.0, 3.74, 10.37], [-1.85, 2.35, 12.6], [0.0, 0.19, 12.8], [0.0, 3.94, 12.8], [-1.85, 5.54, 13.0], [-3.7, 4.18, 15.24], [-1.85, 2.02, 15.44], [-1.85, 5.77, 15.44], [0.0, 7.37, 15.63], [-1.85, 6.01, 17.88], [0.0, 3.85, 18.07], [0.0, 0.1, 18.07], [-1.85, 1.69, 18.27], [-3.71, 0.31, 20.51], [-1.83, 5.64, 20.78], [-1.84, 1.86, 20.8], [-11.11, 3.47, 21.1], [-1.93, 2.06, 23.23], [-3.91, 7.39, 23.3], [-3.78, 3.75, 23.27], [-1.88, 5.15, 23.57], [-9.26, 6.31, 7.52], [-7.4, 4.12, 7.43], [-7.41, 0.26, 7.59], [-9.26, 1.93, 7.77], [-11.11, 0.55, 9.92], [-9.26, 5.88, 10.19], [-9.26, 2.17, 10.13], [-7.41, 3.74, 10.37], [-9.26, 2.35, 12.6], [-7.41, 0.19, 12.8], [-7.41, 3.94, 12.8], [-9.26, 5.54, 13.0], [-11.11, 4.18, 15.24], [-9.26, 2.02, 15.44], [-9.26, 5.77, 15.44], [-7.41, 7.37, 15.63], [-9.26, 6.01, 17.88], [-7.41, 3.85, 18.07], [-7.41, 0.1, 18.07], [-9.26, 1.69, 18.27], [-11.1, 0.29, 20.54], [-9.3, 5.66, 20.73], [-9.27, 1.88, 20.76], [-7.45, 3.52, 20.86], [-9.16, 2.12, 23.2], [-11.03, 7.39, 23.57], [-11.09, 3.7, 23.48], [-9.22, 5.23, 23.53], [-6.27, 0.54, 46.37], [-8.7, 6.17, 45.93], [-9.53, 0.54, 44.7], [-10.4, 6.17, 43.48], [-7.32, 6.17, 42.93], [-10.13, 0.55, 40.83], [-7.06, 0.55, 40.28], [-7.94, 6.18, 39.07], [-8.82, 0.56, 37.86], [-5.75, 0.56, 37.31], [-8.64, 6.18, 35.16], [-5.57, 6.18, 34.61], [-6.44, 0.55, 33.4], [-7.32, 6.18, 32.19], [-9.81, 0.56, 31.64], [-7.05, 0.58, 29.48], [-9.54, 6.26, 29.04], [-4.88, 6.08, 27.63], [-5.64, 0.43, 26.35], [-8.22, 6.01, 26.05], [-0.72, 2.42, 46.37], [-3.15, 0.55, 45.93], [-3.97, 2.42, 44.7], [-4.84, 0.55, 43.48], [-1.76, 0.55, 42.93], [-4.58, 2.42, 40.83], [-1.51, 2.43, 40.28], [-2.39, 0.55, 39.07], [-3.27, 2.43, 37.86], [-0.19, 2.43, 37.31], [-3.08, 0.55, 35.16], [-0.01, 0.55, 34.61], [-0.89, 2.43, 33.4], [-1.77, 0.56, 32.19], [-4.25, 2.43, 31.64], [-1.55, 2.4, 29.51], [-4.03, 0.45, 28.88], [-10.38, 0.63, 27.83], [-0.11, 2.53, 26.58], [-2.47, 0.74, 25.99], [-6.27, 4.29, 46.37], [-8.7, 2.42, 45.93], [-9.53, 4.3, 44.7], [-10.4, 2.42, 43.48], [-7.32, 2.42, 42.93], [-10.13, 4.3, 40.83], [-7.06, 4.31, 40.28], [-7.94, 2.43, 39.07], [-8.82, 4.31, 37.86], [-5.75, 4.31, 37.31], [-8.64, 2.42, 35.16], [-5.57, 2.43, 34.61], [-6.44, 4.31, 33.4], [-7.32, 2.43, 32.19], [-9.81, 4.31, 31.64], [-7.06, 4.34, 29.49], [-9.53, 2.52, 29.04], [-4.87, 2.33, 27.63], [-5.62, 4.17, 26.33], [-8.18, 2.24, 26.12], [-0.72, 6.17, 46.37], [-3.15, 4.3, 45.93], [-3.97, 6.17, 44.7], [-4.84, 4.3, 43.48], [-1.76, 4.3, 42.93], [-4.58, 6.18, 40.83], [-1.51, 6.18, 40.28], [-2.39, 4.31, 39.07], [-3.27, 6.18, 37.86], [-0.19, 6.19, 37.31], [-3.08, 4.3, 35.16], [-0.01, 4.31, 34.61], [-0.89, 6.18, 33.4], [-1.77, 4.31, 32.19], [-4.25, 6.19, 31.64], [-1.55, 6.16, 29.54], [-4.06, 4.21, 28.91], [-10.39, 4.39, 27.83], [-0.13, 6.3, 26.63], [-2.44, 4.52, 26.25]], "largest_force_eV_per_A": 0.04}, "run_times": ["structure search with the learned potential PET-MAD and D3 (164 atoms): 141 s on 16 vCPUs (AMD EPYC).", "r²SCAN+rVV10 potentials and edges of a bulk crystal in our DFT code, 2 runs (4 to 5 atoms): 4 to 10 s each on 16 vCPUs (AMD EPYC, Intel Xeon).", "HSE06 band edges of a bulk crystal in our DFT code, 2 runs (4 to 5 atoms): 6 to 16 s each on 16 vCPUs (AMD EPYC, Intel Xeon).", "r²SCAN+rVV10 relaxation of a slab in our DFT code, 3 runs (80 to 164 atoms): 55 to 847 s each on 16 vCPUs (AMD EPYC, Intel Xeon).", "r²SCAN+rVV10 single point of a slab in our DFT code, 3 runs (80 to 164 atoms): 44 to 471 s each on 16 vCPUs (AMD EPYC, Intel Xeon)."]}